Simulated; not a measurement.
{"title": "Ga (adatom) + Al (top layer) → Ga (top layer) + Al (adatom), on AlN(11-20)", "sort": "incorporation of an adatom", "process": "epitaxy on AlN from the vapour, or its doping, pretreatment or contamination", "equation": "Ga (adatom) + Al (top layer) → Ga (top layer) + Al (adatom)", "surface": "AlN(11-20): the unreconstructed a-plane. It is clean.", "series": [{"series": "incorporation of an adatom, as the face changes (dopant: Ga; its sublattice: cation sites; crystal: AlN; cover: none)", "what_changes": "the face", "here": "(11-20)"}, {"series": "incorporation of an adatom, as the dopant changes (its sublattice: cation sites; crystal: AlN; face: (11-20); cover: none)", "what_changes": "the dopant", "here": "Ga"}, {"series": "incorporation of an adatom, as the crystal changes (dopant: Ga; its sublattice: cation sites; face: (11-20); cover: none)", "what_changes": "the crystal", "here": "AlN"}], "method": {"slab": "The slab has 5 atomic layers, and was built at the bulk's r²SCAN+rVV10 lattice constants. Its lowest layer is held, as is the underside's ending of H. The top's reconstruction and cover were chosen, and weren't tested against others. For this record DFT relaxed all but the 32 held atoms of the slab's 97 (Al₄₀GaN₄₀H₁₆), in a periodic cell of 10.75 by 9.95 Å at 90° (1.07 nm²) that is 22.5 Å high.", "dft": "Plane-wave PAW DFT in our DFT code, with a cutoff of 510 eV (around which the plane waves fade out), a 2×2 mesh of k-points shifted from Γ by 0.5 and 0.5 of a step, Gaussian smearing of 0.02 eV and a dipole correction. Structures were converged on r²SCAN+rVV10's own forces, to 0.03 eV/Å unless a doubt says otherwise, by our optimiser, in which a learned potential only chooses the next point. Each energy is then a single point with a search for lower electronic states, magnetic ones included. The values in HSE06-D3(BJ), rev-vdW-DF2, RPBE and ωB97M-V are such single points on r²SCAN+rVV10's structures, and not those methods' own minima or saddles. RPBE has no dispersion term, so can put a state that dispersion binds, as it does a large adsorbed molecule, far too high.", "search": "Where a state's sites or forms were searched, that was done with the potential PET-MAD (PET-MAD-S 1.6, learned from r²SCAN without spin), with D3(BJ) added. DFT relaxed the lowest few, and its lowest is given, passing over any that were seen to have split or swapped atoms. A lower form may exist."}, "known_errors": ["This sort of energy hasn't been checked against measurements.", "On our structures, mostly of non-metals, VASP's single points repeated 133 of r²SCAN+rVV10's barriers to 0.008 eV on average (1% of their mean size), and 159 reaction energies to 0.012 eV (1%). A finer k-mesh moved such values by under 0.01 eV on average (under 1%), and by 0.17 eV at most.", "Energies are electronic ones, extrapolated to no smearing, with no zero-point, thermal or entropy terms and no spin–orbit coupling. They hold for this slab and coverage, and the slab's size wasn't varied for this case."], "doubts": ["Some of these results are doubtful; see the notes after them."], "values": [{"quantity": "incorporation energy", "definition": "The change in energy as an adatom of Ga and one Al atom of the top layer swap roles, which is negative where that is favoured. Each adatom is in the lowest place that was found near the site, other than those in which it enters the lattice, which can be lower. No path between the two was calculated.", "eV": {"r²SCAN+rVV10": 1.74, "HSE06-D3(BJ)": 1.72, "rev-vdW-DF2": 1.73, "RPBE": 1.74}, "agreement": "The slab's 3 methods with dispersion agree on the sign, and span 0.02 eV, or 1% of r²SCAN+rVV10's value. RPBE, without dispersion, has the same sign as r²SCAN+rVV10."}], "states": {"about": "All of these are r²SCAN+rVV10's, unless a key names another method. An atom's number is its place in the cell, and a bonded neighbour is any atom within about 1.3 times the sum of the covalent radii, which at a saddle can be a mere contact. Atoms' moments are Hirshfeld's. A slab's gap and edges are those of the whole thin slab at its k-points, surface states and underside included, so they aren't the material's own. Those points omit Γ, so they can overstate even the slab's gap, and serve only to compare states. The dipole is the whole cell's, and is positive where its positive end is on top.", "each": [{"state": "Ga as an adatom", "formula": "Al₄₀GaN₄₀H₁₆", "forms_relaxed_by_dft": 1, "bonded_neighbours_Å": {"Ga97": "N12 2.13, Al2 2.79, Al14 2.82, Al30 2.97", "Al10": "N7 1.78, N12 1.83, N24 1.83"}, "bader_charges_e": {"Ga97": 0.06, "Al10": 2.44}, "moments_muB": {"cell": 1.0, "Ga97": 0.37, "Al2": 0.19, "Al14": 0.16}, "gap_eV": {"r²SCAN+rVV10": 1.45, "HSE06-D3(BJ)": 1.77}, "band_edges_from_the_vacuum_eV": {"r²SCAN+rVV10": {"highest_filled": -4.53, "lowest_empty": -3.08}, "HSE06-D3(BJ)": {"highest_filled": -4.67, "lowest_empty": -2.9}}, "dipole_e_Å": 0.79, "positions_Å": "Al2 6.19 10.04 13.48; N7 4.49 4.38 13.49; Al10 6.13 5.05 13.32; N12 6.30 6.86 13.52; Al14 9.96 7.53 13.44; N24 7.17 4.39 11.95; Al30 7.20 7.47 11.92; Ga97 7.54 7.99 14.82"}, {"state": "Ga in the top layer, and the Al atom that it displaced as an adatom nearby", "formula": "Al₄₀GaN₄₀H₁₆", "forms_relaxed_by_dft": 7, "bonded_neighbours_Å": {"Al97": "N4 1.93, Ga10 2.63, Al22 2.87, Al6 2.89, Al5 3.15", "Ga10": "N12 1.87, N7 1.92, N24 2.06, Al97 2.63"}, "bader_charges_e": {"Al97": 0.75, "Ga10": 1.15}, "moments_muB": {"cell": 1.0, "Al97": 0.27, "Ga10": 0.2, "Al6": 0.17}, "gap_eV": {"r²SCAN+rVV10": 1.17, "HSE06-D3(BJ)": 1.59}, "band_edges_from_the_vacuum_eV": {"r²SCAN+rVV10": {"highest_filled": -4.58, "lowest_empty": -3.4}, "HSE06-D3(BJ)": {"highest_filled": -4.76, "lowest_empty": -3.17}}, "dipole_e_Å": 0.78, "positions_Å": "N4 6.31 1.89 13.54; Al5 4.60 2.62 13.31; Al6 9.96 2.57 13.44; N7 4.45 4.37 13.52; Ga10 6.23 5.06 13.64; N12 6.28 6.93 13.53; Al22 7.21 2.50 11.89; N24 7.18 4.37 11.95; Al97 7.40 2.97 14.72"}]}, "notes_on_the_results": {"doubts": ["As DFT relaxed the state “Ga as an adatom”, Al2–Ga97 formed.", "As DFT relaxed the state “Ga in the top layer, and the Al atom that it displaced as an adatom nearby”, Al6–Al97 formed."]}, "run_times": ["relaxations with the learned potential PET-MAD and D3(BJ), 2 runs (97 atoms): 115 to 129 s each on 8 vCPUs (AMD EPYC).", "r²SCAN+rVV10 relaxation in our DFT code, with the learned potential PET-MAD choosing the steps, 8 runs (97 atoms): 129 to 388 s each on 16 vCPUs (AMD EPYC, Intel Xeon).", "r²SCAN+rVV10 single point in our DFT code, with a search for lower electronic states, 8 runs (97 atoms): 60 to 170 s each on 16 vCPUs (AMD EPYC, Intel Xeon).", "rev-vdW-DF2 single point in our DFT code, with a search for lower electronic states, 2 runs (97 atoms): 86 to 287 s each on 16 vCPUs (AMD EPYC, Intel Xeon).", "RPBE single point in our DFT code, with a search for lower electronic states, 2 runs (97 atoms): 58 to 140 s each on 16 vCPUs (AMD EPYC, AMD EPYC 9755).", "HSE06-D3(BJ) single point in our DFT code, with a search for lower electronic states, 2 runs (97 atoms): 207 to 547 s each on 16 vCPUs (AMD EPYC, AMD EPYC 9755).", "ωB97M-V single point in our DFT code, with a search for lower electronic states (97 atoms): 1,518 s on 16 vCPUs (AMD EPYC)."]}